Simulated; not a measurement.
{"series": "Adsorption of AlMe2Cl on layered materials, beyond DFT", "what_changes": "the material", "about": "These values are gathered from the members' own records, and the series may have further members that aren't given here. A pair of members is compared in the methods that have both. The methods disagree on it if two put it in opposite orders, each by more than any stated margin, and it's otherwise too close to tell if one is within that margin. Signs are counted likewise. A percentage is null where the mean size is within the margin. Agreement between methods doesn't show that they're right.", "quantities": [{"quantity": "adsorption energy, in eV", "methods_and_checks": ["Plane-wave PAW DFT, with one adsorbate in a periodic slab's cell. A learned potential proposed the poses, r²SCAN+rVV10 relaxed the best, and the other functionals took its lowest structure, which they relaxed again on metals and left as it was elsewhere, so another form may be lower in them. Each value is for the lowest structure found in which the adsorbate stays whole, counted from the clean slab and the free adsorbate, and is negative for binding. A member that reacted in every start, or in effect in its lowest structure, is missing. Reactions weren't searched for and no barrier was calculated, so a member with no remark on a lower product may be only metastable too. Members can also differ in their cell, as each one's coverage shows, and unlike surfaces in their slab's thickness and in how fully they're ended. The methods beyond DFT are single points on r²SCAN+rVV10's structures. The RPA takes the whole slab and PBEsol's orbitals, and rSE adds renormalised single excitations. A CCSD(T)-corrected value is RPA+rSE's on the slab, or failing that r²SCAN+rVV10's, plus CCSD(T)'s difference from it on a capped cluster."], "members": [{"member": "a free sheet of graphene", "note": "0.8 per nm²; no bond to the surface; counted from the monomer, though its vapour can be largely dimers; in r²SCAN+rVV10 its class is unchecked against measurements; in RPA its class is unchecked against measurements", "RPA": -0.43, "r²SCAN+rVV10": -0.5, "rev-vdW-DF2": -0.48, "RPBE-D3": -0.48}, {"member": "graphite(0001)", "note": "0.8 per nm²; no bond to the surface; counted from the monomer, though its vapour can be largely dimers; in r²SCAN+rVV10 its class is unchecked against measurements; in RPA its class is unchecked against measurements", "RPA": -0.45, "r²SCAN+rVV10": -0.56, "rev-vdW-DF2": -0.52, "RPBE-D3": -0.51}, {"member": "a free monolayer of h-BN", "note": "0.7 per nm²; Al partly bonded to the surface's N at 2.35 Å; counted from the monomer, though its vapour can be largely dimers; in r²SCAN+rVV10 its class is unchecked against measurements; in CCSD(T) its class is unchecked against measurements", "CCSD(T)-corrected": -0.53, "RPA+rSE": -0.58, "RPA": -0.43, "r²SCAN+rVV10": -0.61, "rev-vdW-DF2": -0.52, "RPBE-D3": -0.49, "HSE06-D3": -0.62, "ωB97M-V": -0.7}, {"member": "a free monolayer of MoS₂", "note": "0.7 per nm²; Al partly bonded to the surface's S at 2.73 Å; counted from the monomer, though its vapour can be largely dimers; in r²SCAN+rVV10 its class is unchecked against measurements; in RPA+rSE its class is unchecked against measurements", "RPA+rSE": -0.59, "RPA": -0.43, "r²SCAN+rVV10": -0.57, "rev-vdW-DF2": -0.54, "RPBE-D3": -0.62, "HSE06-D3": -0.84, "ωB97M-V": -0.64}, {"member": "a free monolayer of WS₂", "note": "0.7 per nm²; Al partly bonded to the surface's S at 2.80 Å; counted from the monomer, though its vapour can be largely dimers; in r²SCAN+rVV10 its class is unchecked against measurements; in RPA+rSE its class is unchecked against measurements", "RPA+rSE": -0.56, "RPA": -0.43, "r²SCAN+rVV10": -0.55, "rev-vdW-DF2": -0.53, "RPBE-D3": -0.63, "HSE06-D3": -0.86, "ωB97M-V": -0.63}, {"member": "a free monolayer of WSe₂", "note": "0.7 per nm²; Al partly bonded to the surface's Se at 2.90 Å; counted from the monomer, though its vapour can be largely dimers; in r²SCAN+rVV10 its class is unchecked against measurements; in RPA+rSE its class is unchecked against measurements", "RPA+rSE": -0.56, "RPA": -0.45, "r²SCAN+rVV10": -0.57, "rev-vdW-DF2": -0.52, "RPBE-D3": -0.67, "HSE06-D3": -0.9, "ωB97M-V": -0.65}], "agreement": {"margin": 0.05, "all methods": {"on_each_member's_sign": {"agree": 6, "disagree": 0}, "on_each_pair's_order": {"agree": 0, "disagree": 2, "too_close_to_tell": 13}}, "r²SCAN+rVV10 against RPA": {"on_each_member's_sign": {"agree": 6, "disagree": 0}, "on_each_pair's_order": {"agree": 0, "disagree": 0, "too_close_to_tell": 15}, "mean_difference": -0.123, "mean_absolute_difference_as_percent_of_the_mean_size": 28.2, "mean_absolute_difference_in_changes_between_members_as_percent_of_their_mean_size": null}, "rev-vdW-DF2 against RPA": {"on_each_member's_sign": {"agree": 6, "disagree": 0}, "on_each_pair's_order": {"agree": 0, "disagree": 0, "too_close_to_tell": 15}, "mean_difference": -0.0817, "mean_absolute_difference_as_percent_of_the_mean_size": 18.7, "mean_absolute_difference_in_changes_between_members_as_percent_of_their_mean_size": null}, "RPBE-D3 against RPA": {"on_each_member's_sign": {"agree": 6, "disagree": 0}, "on_each_pair's_order": {"agree": 0, "disagree": 0, "too_close_to_tell": 15}, "mean_difference": -0.13, "mean_absolute_difference_as_percent_of_the_mean_size": 29.8, "mean_absolute_difference_in_changes_between_members_as_percent_of_their_mean_size": null}, "RPA+rSE against RPA": {"on_each_member's_sign": {"agree": 4, "disagree": 0}, "on_each_pair's_order": {"agree": 0, "disagree": 0, "too_close_to_tell": 6}, "mean_difference": -0.138, "mean_absolute_difference_as_percent_of_the_mean_size": 31.6, "mean_absolute_difference_in_changes_between_members_as_percent_of_their_mean_size": null}, "HSE06-D3 against RPA": {"on_each_member's_sign": {"agree": 4, "disagree": 0}, "on_each_pair's_order": {"agree": 0, "disagree": 0, "too_close_to_tell": 6}, "mean_difference": -0.37, "mean_absolute_difference_as_percent_of_the_mean_size": 85.1, "mean_absolute_difference_in_changes_between_members_as_percent_of_their_mean_size": null}, "ωB97M-V against RPA": {"on_each_member's_sign": {"agree": 4, "disagree": 0}, "on_each_pair's_order": {"agree": 0, "disagree": 0, "too_close_to_tell": 6}, "mean_difference": -0.22, "mean_absolute_difference_as_percent_of_the_mean_size": 50.6, "mean_absolute_difference_in_changes_between_members_as_percent_of_their_mean_size": null}}}]}